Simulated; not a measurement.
{"series": "The wires of CoAl (CsCl type) along [110]", "what_changes": "the diameter, and with it the cross-section's shape and any surplus element", "about": "These values are gathered from the members' own records, and the series may have further members that aren't given here. A pair of members is compared in the methods that have both. The methods disagree on it if two put it in opposite orders, each by more than any stated margin, and it's otherwise too close to tell if one is within that margin. Signs are counted likewise. A percentage is null where the mean size is within the margin. Agreement between methods doesn't show that they're right.", "quantities": [{"quantity": "the ballistic conductance per area along [110], in 1/(fΩ m²)", "methods_and_checks": ["Plane-wave DFT in VASP, for perfect, free-standing cuts through the crystal, relaxed in PBEsol in their shortest repeat, and scaled to each other method's lattice. Sizes are nominal. The ballistic conductance counts the open channels at 300 K, and isn't a resistivity. It hasn't been checked against measurements."], "members": [{"member": "0.46 nm, of Al3Co3", "note": "An atom moved by 1.4 Å from the ideal cut, so this has partly rebuilt itself, and may no longer have the named faces or the crystal's packing.", "PBEsol": 0.917, "r²SCAN": 0.551, "RPBE": 0.897}, {"member": "0.66 nm, of Al6Co6", "PBEsol": 0.763, "r²SCAN": 0.539, "RPBE": 0.718}, {"member": "0.85 nm, of Al10Co10", "note": "In r²SCAN the conductance changes by over half within 0.1 eV of the chemical potential, so a small error in the levels would move it much.", "PBEsol": 0.649, "r²SCAN": 0.281, "RPBE": 0.572}, {"member": "0.93 nm, of Al12Co12", "PBEsol": 0.708, "r²SCAN": 0.545, "RPBE": 0.595}, {"member": "1.31 nm, of Al24Co24", "PBEsol": 0.409, "r²SCAN": 0.451, "RPBE": 0.441}, {"member": "1.74 nm, of Al42Co42", "PBEsol": 0.288, "r²SCAN": 0.386, "RPBE": 0.309}, {"member": "1.91 nm, of Al51Co51", "PBEsol": 0.327, "r²SCAN": 0.315, "RPBE": 0.311}], "agreement": {"margin": 0.01, "all methods": {"on_each_member's_sign": {"agree": 7, "disagree": 0}, "on_each_pair's_order": {"agree": 15, "disagree": 4, "too_close_to_tell": 2}}, "r²SCAN against PBEsol": {"on_each_member's_sign": {"agree": 7, "disagree": 0}, "on_each_pair's_order": {"agree": 15, "disagree": 4, "too_close_to_tell": 2}, "mean_difference": -0.142, "mean_absolute_difference_as_percent_of_the_mean_size": 31.3, "mean_absolute_difference_in_changes_between_members_as_percent_of_their_mean_size": 79.3}, "RPBE against PBEsol": {"on_each_member's_sign": {"agree": 7, "disagree": 0}, "on_each_pair's_order": {"agree": 20, "disagree": 0, "too_close_to_tell": 1}, "mean_difference": -0.0311, "mean_absolute_difference_as_percent_of_the_mean_size": 8.0, "mean_absolute_difference_in_changes_between_members_as_percent_of_their_mean_size": 21.6}}}, {"quantity": "the excess energy over the bulk and any surplus element, for the nominal surface, in J/m²", "methods_and_checks": ["Plane-wave DFT in VASP, for perfect, free-standing cuts through the crystal, relaxed in PBEsol in their shortest repeat, and scaled to each other method's lattice. Sizes are nominal. The ballistic conductance counts the open channels at 300 K, and isn't a resistivity. It hasn't been checked against measurements."], "members": [{"member": "0.46 nm, of Al3Co3", "note": "An atom moved by 1.4 Å from the ideal cut, so this has partly rebuilt itself, and may no longer have the named faces or the crystal's packing.", "PBEsol": 2.88, "r²SCAN": 2.7, "RPBE": 2.33}, {"member": "0.66 nm, of Al6Co6", "PBEsol": 3.05, "r²SCAN": 2.86, "RPBE": 2.46}, {"member": "0.85 nm, of Al10Co10", "note": "In r²SCAN the conductance changes by over half within 0.1 eV of the chemical potential, so a small error in the levels would move it much.", "PBEsol": 3.02, "r²SCAN": 2.83, "RPBE": 2.44}, {"member": "0.93 nm, of Al12Co12", "PBEsol": 2.92, "r²SCAN": 2.75, "RPBE": 2.36}, {"member": "1.31 nm, of Al24Co24", "PBEsol": 2.94, "r²SCAN": 2.76, "RPBE": 2.37}, {"member": "1.74 nm, of Al42Co42", "PBEsol": 2.94, "r²SCAN": 2.74, "RPBE": 2.38}, {"member": "1.91 nm, of Al51Co51", "PBEsol": 2.91, "r²SCAN": 2.73, "RPBE": 2.36}], "agreement": {"margin": 0.03, "all methods": {"on_each_member's_sign": {"agree": 7, "disagree": 0}, "on_each_pair's_order": {"agree": 12, "disagree": 0, "too_close_to_tell": 9}}, "r²SCAN against PBEsol": {"on_each_member's_sign": {"agree": 7, "disagree": 0}, "on_each_pair's_order": {"agree": 13, "disagree": 0, "too_close_to_tell": 8}, "mean_difference": -0.184, "mean_absolute_difference_as_percent_of_the_mean_size": 6.2, "mean_absolute_difference_in_changes_between_members_as_percent_of_their_mean_size": 16.0}, "RPBE against PBEsol": {"on_each_member's_sign": {"agree": 7, "disagree": 0}, "on_each_pair's_order": {"agree": 12, "disagree": 0, "too_close_to_tell": 9}, "mean_difference": -0.566, "mean_absolute_difference_as_percent_of_the_mean_size": 19.2, "mean_absolute_difference_in_changes_between_members_as_percent_of_their_mean_size": 25.3}}}]}